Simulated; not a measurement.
{"formula": "Ba5Mo2N7", "space_group": "P-1", "property": "elastic stiffness", "method": {"name": "r²SCAN, from the stresses under strains of about 1% with the atoms relaxed, at 0 K", "program": "dft", "known_error": "In our tests of r²SCAN on semiconductors and insulators without moments, the bulk modulus was typically 6% from the measured one (167 crystals), and the shear modulus 4%, mostly too high (57)."}, "notes": ["The constants are the independent ones, in Voigt's notation, with x along a and y in the plane of a and b.", "The first three moduli are a polycrystal's, as Hill's means of Reuss's and Voigt's bounds, and they give the sound speeds and the Debye temperature. The hydrostatic bulk modulus is a single crystal's, in the limit of zero pressure. The minimum conductivity is Cahill's estimate of what vibrations alone would carry in the same solid fully disordered, at high temperature, and isn't the crystal's.", "An elastically stable crystal can still have unstable vibrations."], "values": {"bulk_modulus_GPa": 61.8, "shear_modulus_GPa": 27.2, "young_modulus_GPa": 71.2, "poisson_ratio": 0.31, "elastically_stable": true, "elastic_constants_GPa": {"C11": 101, "C12": 44.2, "C13": 46.5, "C22": 103, "C23": 42.1, "C33": 100, "C44": 30.8, "C55": 20.9, "C66": 30.9, "C14": 3.8, "C15": 7.2, "C16": -3.3, "C24": -0.5, "C25": 6.6, "C26": -6.1, "C34": 7.2, "C35": 5.7, "C36": -2.1, "C45": 0.8, "C46": -1.9, "C56": 3.4}, "density_g_per_cm3": 5.68, "hydrostatic_bulk_modulus_GPa": 60.2, "bulk_modulus_bounds_GPa": [60.2, 63.3], "shear_modulus_bounds_GPa": [26.5, 28.0], "universal_anisotropy_index": 0.33, "bulk_over_shear_modulus": 2.27, "young_moduli_along_x_y_z_GPa": [71.4, 76.0, 72.0], "linear_compressibilities_along_x_y_z_per_TPa": [5.43, 5.59, 5.58], "longitudinal_sound_speed_km_per_s": 4.15, "transverse_sound_speed_km_per_s": 2.19, "mean_sound_speed_km_per_s": 2.45, "debye_temperature_K": 267, "minimum_lattice_thermal_conductivity_W_per_m_K": 0.64}, "structure": {"cell": {"a": 6.769, "b": 9.646, "c": 9.748, "alpha": 65.06, "beta": 82.56, "gamma": 90.28}, "sites": [["Ba", "2i", 0.0997, 0.2116, 0.4171], ["Ba", "2i", 0.2039, 0.4124, 0.6526], ["Ba", "2i", 0.2303, 0.0094, 0.0683], ["Ba", "2i", 0.361, 0.5855, 0.1693], ["Ba", "2i", 0.3867, 0.8399, 0.7361], ["Mo", "2i", 0.0767, 0.3633, 0.0232], ["Mo", "2i", 0.3815, 0.7848, 0.4073], ["N", "2i", 0.0524, 0.557, 0.832], ["N", "2i", 0.0785, 0.7936, 0.9755], ["N", "2i", 0.1649, 0.67, 0.3975], ["N", "2i", 0.272, 0.9429, 0.4496], ["N", "2i", 0.3289, 0.3075, 0.066], ["N", "2i", 0.4515, 0.1403, 0.7818], ["N", "2i", 0.4793, 0.3368, 0.4349]], "relaxed_in": "r²SCAN", "starting_structure": "a guess, made by putting other elements into another crystal's structure, and relaxing or resizing it with learned potentials"}, "ground_state": {"method": "r²SCAN", "program": "dft", "energy_above_hull_meV_per_atom": 0, "magnetic_order": "none"}, "notes_on_the_results": {"notes": ["The remaining notes are on the crystal's structure and ground state.", "At its size, the gap in r²SCAN is typically 20 to 40% too narrow, by our tests, and can be under half the real one."]}, "run_times": {"this_property": ["r²SCAN relaxation in a fixed cell for the elastic constants, 13 runs (28 atoms, 45 k-points): from 18 s (4 steps) to 50 s (6 steps) on 16 vCPUs (AMD EPYC), summing to 9.1 min."]}}